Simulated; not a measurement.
{"material": "R-3c NdAlO₃(10-14) on Pm-3m KHgF₃(110)", "family": "junctions of semiconductors and insulators", "design": {"substrate": "KHgF3", "film": "NdAlO3", "fit": 1}, "method": "One abrupt interface between two stoichiometric slabs in vacuum, at 0 K, with the film strained to the substrate. Indices are on the axes of each space group's standard setting. Each crystal was relaxed beforehand in r²SCAN+rVV10 in VASP. The learned potential PET-MAD ranked its faces and endings, and with D3 chose the arrangement, and but for magnetic metals and some other magnets set the film's thinning and inner displacements and each slab's far face, which DFT holds as they are. r²SCAN+rVV10 in our DFT code (PAW, 480 eV, dipole correction) relaxed up to 6 Å on each side of the interface, and the same atoms of each slab alone, for up to three pairs of endings. The values are those of the pair with the highest work of separation less the cost of its two cuts, which is the potential's less what the bare slabs gain in DFT. Band edges are those of the unstrained bulk crystals in HSE06, plus any spin–orbit shift from r²SCAN in VASP, lined up by the atoms' potentials in each slab's middle, and followed to the interface along any field there.", "check_against_measurements": {"summary": "The valence offsets were compared with published measurements on 103 pairs, whatever face was measured, and the conduction offsets on 40, many of them derived from measured gaps. They were 0.91 and 0.93 eV off (root mean square). Half of the valence offsets were within 0.38 eV, but 19 missed by over 1 eV, and the worst by 3.9 eV. Sorted afterwards, those with a face that is said to be made neutral by a partly filled plane, or with a warning of a field, did no better than predicting no change, and those with a gap of over 6 eV were about 1.2 eV off. The work and the dipole are unchecked. About a fifth of the library was added after this comparison: most of its magnets, ordered alloys and semimetals, every crystal of over 24 atoms, and those with Pr, Nd or a noble gas.", "properties": {"valence offset": {"bar": "missed, with a mean error in a change of 0.92 eV, against a bar of 0.35 and 1.76 for predicting no change", "least_change_taken_as_resolved": "0.95 eV"}, "conduction offset": {"bar": "missed, with a mean error in a change of 0.70 eV, against a bar of 0.35 and 1.42 for predicting no change", "least_change_taken_as_resolved": "0.95 eV"}}}, "warnings": ["The 4f electrons of Nd are held in the core, as for a trivalent atom, by pslibrary's PAW files with an added f projector that was set by agreement with VASP.", "In real NdAlO₃, 4f levels can lie inside this gap, which may then be narrower by half an eV or more, and neither code has them.", "Nothing tests how far the two crystals would react in time, or whether this interface could be grown. Other faces, endings or oxygen contents can give very different values."], "caution": "Some of these results are doubtful; see the notes after them.", "substrate": {"formula": "KHgF3", "space_group": "Pm-3m", "lattice_lengths_A": [4.51, 4.51, 4.51], "face": "(110)", "cells_in_the_ending": 1, "outer_planes_before_relaxing": "F, KHgF at 1.6 Å (the cut goes through a plane of F₂, and leaves it partly filled, with F)", "on_the_relaxed_bare_face": "each element's outermost atom lies at a depth of 0.0 Å for F, 0.8 Å for Hg and 1.0 Å for K", "hse06_gap_eV": 2.17, "r2scan_rvv10_gap_without_spin_orbit_coupling_eV": 1.03, "spin_orbit_coupling_included": true, "bare_ionisation_energy_eV": 7.2, "bare_electron_affinity_eV": 5.04}, "film": {"formula": "NdAlO3", "space_group": "R-3c", "lattice_lengths_A": [5.316, 5.316, 12.875], "face": "(10-14)", "cells_in_the_ending": 1, "outer_planes_before_relaxing": "O₂, Nd₂Al₂O₂ at 1.2 Å, O₄ at 2.5 Å (the cut goes through a plane of O₄, and leaves it partly filled, with O₂)", "on_the_relaxed_bare_face": "each element's outermost atom lies at a depth of 0.0 Å for O, 0.9 Å for Nd and 1.0 Å for Al", "note": "The lattice lengths are the unstrained crystal's, and the bare levels the strained film's.", "hse06_gap_eV": 5.68, "r2scan_rvv10_gap_without_spin_orbit_coupling_eV": 4.71, "spin_orbit_coupling_included": true, "bare_ionisation_energy_eV": 7.75, "bare_electron_affinity_eV": 2.08}, "fit": "2 cells of NdAlO₃(10-14) on 3 of KHgF₃(110), with [20-2-1] along [1-11], in 86.3 Å² and 245 atoms; the film is strained by +4.3% and +3.9% in the plane and −2.1% along its normal", "values": {"valence_offset_eV": 0.75, "conduction_offset_eV": 4.26, "work_of_separation_J_per_m2": 1.88, "shortest_distance_across_A": 1.81, "interface_dipole_eV": 1.3, "alignment": "staggered (type II), with the lower conduction edge in KHgF₃ and the higher valence edge in NdAlO₃"}, "standard_errors": {}, "definitions": {"valence_offset_eV": "The film's valence edge less the substrate's.", "conduction_offset_eV": "The film's conduction edge less the substrate's.", "work_of_separation_J_per_m2": "The energy to part the interface into two relaxed slabs, with the film still strained.", "shortest_distance_across_A": "The shortest distance between an atom of the substrate and one of the film.", "interface_dipole_eV": "How far joining raises the film's levels against the substrate's, from where a common vacuum level puts them."}, "search": ["the learned potential PET-MAD, with D3's dispersion, relaxed 32 placings, and has a work of separation of 2.07 J/m² for this one", "KHgF₃ ends, before relaxing and in one cell of its face, in F, KHgF at 1.6 Å (the cut goes through a plane of F₂, and leaves it partly filled, with F)", "NdAlO₃ ends, before relaxing and in one cell of its face, in O₂, Nd₂Al₂O₂ at 1.2 Å, O₄ at 2.5 Å (the cut goes through a plane of O₄, and leaves it partly filled, with O₂)", "the potential has no spin, and was given La in place of Nd"], "other_endings": [], "bonding": "shortest distance across 1.81 Å (Al–F, the film's atom first); contacts within 1.17 times their covalent radii and 0.7 Å of both atoms' shortest: Al–F 4.6 per nm² at 1.81–1.91 Å, O–Hg 3.5 per nm² at 1.98–2.04 Å, Nd–F 1.2 per nm² at 2.42 Å, O–K 3.5 per nm² at 2.86–2.93 Å", "structure": {"cell_A": [[4.51, 6.378, 0.0], [-9.02, 6.378, 0.0], [0.0, 0.0, 53.76]], "symbols": "F K Hg F F F K Hg F F F K Hg F F F K Hg F F F K Hg F F F K Hg F F F K Hg F F F K Hg F F F K Hg F F F K Hg F F F K Hg F F F K Hg F F F K Hg F F F K Hg F F F K Hg F F F K Hg F F F K Hg F F F K Hg F F F K Hg F F F K Hg F F F K Hg F F O O Nd Nd Al Al O O O O O O Nd Nd Al Al O O O O O O Nd Nd Al Al O O O O O O Nd Nd Al Al O O O O O O Nd Nd Al Al O O O O O O Nd Nd Al Al O O O O O O Nd Nd Al Al O O O O O O Nd Nd Al Al O O O O O O Nd Nd Al Al O O O O O O Nd Nd Al Al O O O O O O Nd Nd Al Al O O O O O O Nd Nd Al Al O O O O O O Nd Nd Al Al O O O O O O Nd Nd Al Al O O O O", "substrate_atoms": 105, "positions_from_the_learned_potential_A": [[-2.28, 10.89, 7.09], [-4.53, 5.49, 8.32], [-2.28, 9.13, 8.17], [-4.54, 9.17, 8.87], [-2.28, 7.1, 8.78], [-2.3, 10.78, 9.99], [-4.53, 9.66, 11.44], [-2.27, 6.4, 11.04], [-4.52, 6.52, 11.28], [-2.26, 11.16, 12.69], [-2.26, 7.97, 12.69], [-4.51, 6.38, 14.29], [-2.26, 9.57, 14.29], [-4.51, 9.57, 14.29], [-2.26, 7.97, 15.88], [-2.26, 11.16, 15.88], [-4.51, 9.57, 17.48], [-2.26, 6.38, 17.48], [-4.51, 6.38, 17.48], [-6.77, 4.78, 19.07], [-2.26, 7.97, 19.07], [-4.51, 6.38, 20.67], [-2.26, 9.57, 20.67], [-4.51, 9.57, 20.67], [-2.26, 7.97, 22.26], [-2.26, 11.16, 22.26], [-4.64, 9.11, 23.47], [-2.31, 6.26, 23.86], [-4.53, 6.07, 23.4], [-2.42, 10.89, 25.78], [-2.59, 7.36, 25.7], [-4.76, 6.94, 27.19], [-2.32, 9.48, 27.28], [-4.71, 9.31, 28.66], [-4.91, 4.83, 28.65], [2.23, 4.52, 7.09], [-4.53, 11.86, 8.32], [-6.79, 9.13, 8.17], [-0.03, 2.79, 8.87], [-6.79, 7.1, 8.78], [2.21, 4.4, 9.99], [-0.02, 3.28, 11.44], [-6.78, 6.4, 11.04], [-0.01, 0.14, 11.28], [2.26, 4.78, 12.69], [-6.77, 7.97, 12.69], [0.0, 0.0, 14.29], [-6.77, 9.57, 14.29], [0.0, 3.19, 14.29], [-6.77, 7.97, 15.88], [2.26, 4.78, 15.88], [-0.0, 3.19, 17.48], [-6.77, 6.38, 17.48], [0.0, 0.0, 17.48], [2.26, 4.78, 19.07], [-6.77, 7.97, 19.07], [0.0, 0.0, 20.67], [2.26, 3.19, 20.67], [-0.0, 3.19, 20.67], [-6.77, 7.97, 22.26], [2.26, 4.78, 22.26], [0.12, 3.3, 23.5], [-6.75, 6.28, 23.88], [0.08, 0.56, 23.89], [3.04, 4.32, 25.02], [-6.25, 7.81, 25.38], [0.47, 1.04, 26.45], [2.45, 4.51, 26.97], [0.26, 3.73, 26.21], [-0.4, 1.62, 28.71], [-2.28, 4.52, 7.09], [-0.02, 5.49, 8.32], [-2.28, 2.75, 8.17], [-0.03, 9.17, 8.87], [2.23, 7.1, 8.78], [-2.3, 4.4, 9.99], [-4.53, 3.28, 11.44], [2.24, 6.4, 11.04], [-0.01, 6.52, 11.28], [-2.26, 4.78, 12.69], [2.26, 7.97, 12.69], [-0.0, 6.38, 14.29], [-2.26, 3.19, 14.29], [0.0, 9.57, 14.29], [-2.26, 1.59, 15.88], [-2.26, 4.78, 15.88], [-0.0, 9.57, 17.48], [2.26, 6.38, 17.48], [-0.0, 6.38, 17.48], [-2.26, 4.78, 19.07], [-2.26, 1.59, 19.07], [-0.0, 6.38, 20.67], [-2.26, 3.19, 20.67], [-0.0, 9.57, 20.67], [-2.26, 1.59, 22.26], [-2.26, 4.78, 22.26], [-4.46, 3.22, 23.32], [2.36, 6.39, 23.88], [0.02, 6.38, 23.7], [-2.36, 3.69, 24.92], [2.37, 6.99, 26.06], [-0.18, 6.45, 26.33], [-2.22, 3.4, 26.95], [0.05, 8.72, 27.42], [-0.18, 6.11, 28.77], [0.12, 1.45, 46.67], [-4.91, 9.8, 46.67], [-6.91, 8.88, 45.78], [-4.59, 12.02, 45.77], [0.81, 5.77, 45.6], [-1.07, 2.34, 45.61], [-0.03, 4.01, 45.68], [-2.45, 10.51, 45.66], [-6.95, 6.6, 44.7], [2.28, 4.83, 44.7], [-4.53, 9.48, 44.1], [-0.3, 1.73, 44.1], [2.12, 7.26, 43.08], [-0.11, 4.04, 43.07], [-8.02, 7.24, 43.08], [-5.76, 10.44, 43.08], [-4.54, 11.96, 43.12], [-6.98, 8.92, 43.08], [2.06, 5.04, 41.93], [-6.72, 6.41, 41.94], [-0.04, 1.45, 41.57], [-4.83, 9.7, 41.57], [-6.89, 8.83, 40.43], [-4.64, 12.03, 40.44], [1.0, 5.65, 40.44], [-1.25, 2.46, 40.44], [-0.0, 3.94, 40.48], [-2.51, 10.55, 40.39], [-6.89, 6.66, 39.27], [2.25, 4.87, 39.27], [-4.66, 9.39, 39.02], [-0.27, 1.62, 39.02], [2.12, 7.21, 37.85], [-0.15, 4.03, 37.86], [-8.04, 7.22, 37.86], [-5.78, 10.41, 37.86], [-4.53, 11.89, 37.9], [-7.03, 8.93, 37.81], [2.12, 5.04, 36.69], [-6.78, 6.44, 36.69], [-0.17, 1.39, 36.44], [-4.8, 9.56, 36.44], [-6.92, 8.78, 35.27], [-4.68, 11.98, 35.28], [0.97, 5.6, 35.27], [-1.29, 2.41, 35.27], [-0.04, 3.89, 35.32], [-2.54, 10.5, 35.22], [-6.97, 6.61, 34.13], [2.26, 4.78, 34.1], [-4.65, 9.38, 33.85], [-0.32, 1.61, 33.84], [2.08, 7.2, 32.61], [-0.14, 4.0, 32.64], [-8.05, 7.18, 32.67], [-5.79, 10.37, 32.64], [-4.51, 11.85, 32.69], [-7.08, 8.88, 32.63], [2.1, 5.0, 31.48], [-6.74, 6.38, 31.54], [-0.13, 1.36, 31.22], [-4.86, 9.54, 31.21], [-6.97, 8.73, 30.02], [-4.57, 11.99, 30.01], [0.99, 5.55, 30.08], [-1.29, 2.43, 30.07], [0.06, 3.83, 30.23], [-2.64, 10.51, 30.11], [-7.05, 6.62, 28.97], [2.29, 4.76, 28.94], [-4.39, 4.64, 46.67], [-0.4, 6.61, 46.67], [-2.4, 5.69, 45.78], [-0.08, 8.83, 45.77], [-3.7, 8.96, 45.6], [-5.58, 5.53, 45.61], [-4.54, 7.2, 45.68], [2.06, 7.32, 45.66], [-2.44, 3.41, 44.7], [-2.23, 8.02, 44.7], [-0.02, 6.29, 44.1], [-4.81, 4.92, 44.1], [-2.39, 10.45, 43.08], [-4.62, 7.23, 43.07], [-3.51, 4.06, 43.08], [-1.25, 7.25, 43.08], [-0.03, 8.78, 43.12], [-2.47, 5.73, 43.08], [-2.45, 8.23, 41.93], [-2.21, 3.22, 41.94], [-4.55, 4.64, 41.57], [-0.32, 6.51, 41.57], [-2.38, 5.64, 40.43], [-0.13, 8.84, 40.44], [-3.51, 8.84, 40.44], [-5.76, 5.65, 40.44], [-4.51, 7.13, 40.48], [2.0, 7.36, 40.39], [-2.38, 3.47, 39.27], [-2.26, 8.06, 39.27], [-0.15, 6.2, 39.02], [-4.78, 4.8, 39.02], [-2.39, 10.4, 37.85], [-4.66, 7.22, 37.86], [-3.53, 4.03, 37.86], [-1.27, 7.22, 37.86], [-0.02, 8.7, 37.9], [-2.52, 5.74, 37.81], [-2.39, 8.23, 36.69], [-2.27, 3.25, 36.69], [-4.68, 4.58, 36.44], [-0.29, 6.38, 36.44], [-2.41, 5.59, 35.27], [-0.17, 8.79, 35.28], [-3.54, 8.79, 35.27], [-5.8, 5.6, 35.27], [-4.55, 7.08, 35.32], [1.97, 7.31, 35.22], [-2.45, 3.42, 34.1], [-2.26, 7.98, 34.1], [-0.15, 6.2, 33.86], [-4.84, 4.8, 33.83], [-2.39, 10.37, 32.6], [-4.67, 7.18, 32.63], [-3.56, 3.98, 32.63], [-1.27, 7.2, 32.64], [-0.01, 8.67, 32.71], [-2.58, 5.7, 32.62], [-2.41, 8.14, 31.43], [-2.25, 3.24, 31.47], [-4.64, 4.55, 31.16], [-0.35, 6.34, 31.24], [-2.46, 5.64, 30.1], [-0.09, 8.75, 29.83], [-3.56, 8.77, 30.06], [-5.88, 5.63, 30.02], [-4.5, 7.05, 30.15], [1.88, 7.32, 30.13], [-2.38, 3.46, 28.94], [-2.35, 8.1, 28.79]], "relaxed_positions_A": [[-2.28, 10.89, 7.09], [-4.53, 5.49, 8.32], [-2.28, 9.13, 8.17], [-4.54, 9.17, 8.87], [-2.28, 7.1, 8.78], [-2.3, 10.78, 9.99], [-4.53, 9.66, 11.44], [-2.27, 6.4, 11.04], [-4.52, 6.52, 11.28], [-2.26, 11.16, 12.69], [-2.26, 7.97, 12.69], [-4.51, 6.38, 14.29], [-2.26, 9.57, 14.29], [-4.51, 9.57, 14.29], [-2.26, 7.97, 15.88], [-2.26, 11.16, 15.88], [-4.51, 9.57, 17.48], [-2.26, 6.38, 17.48], [-4.51, 6.38, 17.48], [-6.77, 4.78, 19.07], [-2.26, 7.97, 19.07], [-4.51, 6.38, 20.67], [-2.26, 9.57, 20.67], [-4.51, 9.57, 20.67], [-2.26, 7.97, 22.26], [-2.26, 11.16, 22.26], [-4.58, 9.06, 23.6], [-2.31, 6.19, 23.88], [-4.53, 6.08, 23.31], [-2.31, 10.75, 25.6], [-2.61, 7.4, 25.59], [-4.75, 7.0, 27.26], [-2.26, 9.5, 27.26], [-4.73, 9.26, 28.59], [-5.02, 4.82, 28.57], [2.23, 4.52, 7.09], [-4.53, 11.86, 8.32], [-6.79, 9.13, 8.17], [-0.03, 2.79, 8.87], [-6.79, 7.1, 8.78], [2.21, 4.4, 9.99], [-0.02, 3.28, 11.44], [-6.78, 6.4, 11.04], [-0.01, 0.14, 11.28], [2.26, 4.78, 12.69], [-6.77, 7.97, 12.69], [0.0, 0.0, 14.29], [-6.77, 9.57, 14.29], [0.0, 3.19, 14.29], [-6.77, 7.97, 15.88], [2.26, 4.78, 15.88], [0.0, 3.19, 17.48], [-6.77, 6.38, 17.48], [0.0, 0.0, 17.48], [2.26, 4.78, 19.07], [-6.77, 7.97, 19.07], [0.0, 0.0, 20.67], [2.26, 3.19, 20.67], [0.0, 3.19, 20.67], [-6.77, 7.97, 22.26], [2.26, 4.78, 22.26], [0.12, 3.26, 23.56], [-6.74, 6.24, 23.9], [0.09, 0.51, 23.83], [2.98, 4.31, 25.02], [-6.22, 7.77, 25.33], [0.51, 1.09, 26.5], [2.46, 4.53, 27.0], [0.28, 3.78, 26.11], [-0.53, 1.6, 28.64], [-2.28, 4.52, 7.09], [-0.02, 5.49, 8.32], [-2.28, 2.75, 8.17], [-0.03, 9.17, 8.87], [2.23, 7.1, 8.78], [-2.3, 4.4, 9.99], [-4.53, 3.28, 11.44], [2.24, 6.4, 11.04], [-0.01, 6.52, 11.28], [-2.26, 4.78, 12.69], [2.26, 7.97, 12.69], [0.0, 6.38, 14.29], [-2.26, 3.19, 14.29], [0.0, 9.57, 14.29], [-2.26, 1.59, 15.88], [-2.26, 4.78, 15.88], [0.0, 9.57, 17.48], [2.26, 6.38, 17.48], [0.0, 6.38, 17.48], [-2.26, 4.78, 19.07], [-2.26, 1.59, 19.07], [0.0, 6.38, 20.67], [-2.26, 3.19, 20.67], [0.0, 9.57, 20.67], [-2.26, 1.59, 22.26], [-2.26, 4.78, 22.26], [-4.5, 3.18, 23.42], [2.36, 6.35, 23.89], [0.02, 6.4, 23.63], [-2.38, 3.79, 24.94], [2.39, 7.08, 25.95], [-0.16, 6.49, 26.34], [-2.23, 3.49, 26.99], [0.09, 8.71, 27.44], [-0.21, 6.0, 28.72], [0.13, 1.48, 46.59], [-4.9, 9.83, 46.59], [-6.9, 8.9, 45.69], [-4.58, 12.05, 45.69], [0.83, 5.8, 45.52], [-1.06, 2.36, 45.52], [-0.02, 4.04, 45.6], [-2.44, 10.54, 45.57], [-6.94, 6.63, 44.62], [2.29, 4.86, 44.62], [-4.52, 9.5, 44.01], [-0.29, 1.76, 44.01], [2.13, 7.29, 42.99], [-0.1, 4.07, 42.99], [-8.01, 7.27, 42.99], [-5.75, 10.47, 42.99], [-4.53, 11.99, 43.04], [-6.97, 8.94, 42.99], [2.07, 5.07, 41.85], [-6.71, 6.44, 41.86], [-0.03, 1.48, 41.49], [-4.82, 9.73, 41.48], [-6.87, 8.86, 40.35], [-4.63, 12.06, 40.36], [1.01, 5.67, 40.36], [-1.24, 2.49, 40.36], [0.01, 3.96, 40.4], [-2.5, 10.58, 40.31], [-6.88, 6.69, 39.19], [2.27, 4.9, 39.19], [-4.65, 9.42, 38.94], [-0.26, 1.64, 38.94], [2.13, 7.24, 37.77], [-0.14, 4.06, 37.78], [-8.03, 7.25, 37.77], [-5.77, 10.43, 37.77], [-4.52, 11.91, 37.82], [-7.02, 8.96, 37.73], [2.13, 5.07, 36.6], [-6.77, 6.47, 36.6], [-0.16, 1.42, 36.36], [-4.79, 9.59, 36.35], [-6.91, 8.81, 35.18], [-4.67, 12.01, 35.19], [0.98, 5.63, 35.19], [-1.28, 2.44, 35.19], [-0.03, 3.92, 35.23], [-2.53, 10.53, 35.14], [-6.98, 6.68, 34.06], [2.32, 4.8, 34.05], [-4.63, 9.35, 33.73], [-0.37, 1.63, 33.72], [2.08, 7.24, 32.58], [-0.14, 4.01, 32.61], [-8.05, 7.2, 32.62], [-5.79, 10.39, 32.59], [-4.44, 11.82, 32.61], [-7.14, 8.94, 32.56], [2.1, 5.09, 31.47], [-6.69, 6.43, 31.5], [-0.13, 1.32, 31.14], [-4.94, 9.54, 31.12], [-6.99, 8.74, 30.06], [-4.59, 12.0, 30.03], [0.96, 5.57, 30.06], [-1.29, 2.44, 30.05], [0.12, 3.79, 30.2], [-2.71, 10.56, 30.09], [-7.08, 6.67, 28.93], [2.34, 4.78, 28.96], [-4.38, 4.67, 46.59], [-0.39, 6.64, 46.59], [-2.39, 5.72, 45.69], [-0.07, 8.86, 45.69], [-3.69, 8.99, 45.52], [-5.57, 5.55, 45.52], [-4.53, 7.23, 45.6], [2.07, 7.35, 45.57], [-2.43, 3.44, 44.62], [-2.22, 8.05, 44.62], [-0.01, 6.32, 44.01], [-4.8, 4.94, 44.01], [-2.38, 10.48, 42.99], [-4.61, 7.26, 42.99], [-3.5, 4.08, 42.99], [-1.24, 7.28, 42.99], [-0.02, 8.8, 43.04], [-2.46, 5.75, 42.99], [-2.44, 8.26, 41.85], [-2.2, 3.25, 41.86], [-4.54, 4.67, 41.49], [-0.31, 6.54, 41.48], [-2.36, 5.67, 40.35], [-0.12, 8.87, 40.36], [-3.5, 8.86, 40.36], [-5.75, 5.68, 40.36], [-4.5, 7.15, 40.4], [2.02, 7.39, 40.31], [-2.37, 3.5, 39.19], [-2.24, 8.09, 39.19], [-0.14, 6.23, 38.94], [-4.77, 4.83, 38.94], [-2.38, 10.43, 37.77], [-4.65, 7.25, 37.78], [-3.52, 4.06, 37.77], [-1.26, 7.25, 37.77], [-0.01, 8.72, 37.82], [-2.51, 5.77, 37.73], [-2.38, 8.26, 36.6], [-2.26, 3.28, 36.6], [-4.67, 4.61, 36.36], [-0.28, 6.4, 36.35], [-2.4, 5.62, 35.18], [-0.16, 8.82, 35.19], [-3.53, 8.82, 35.19], [-5.79, 5.63, 35.19], [-4.54, 7.1, 35.23], [1.98, 7.34, 35.14], [-2.46, 3.49, 34.04], [-2.19, 8.0, 34.04], [-0.13, 6.17, 33.74], [-4.89, 4.83, 33.7], [-2.39, 10.39, 32.57], [-4.67, 7.2, 32.6], [-3.56, 4.0, 32.58], [-1.27, 7.22, 32.59], [0.05, 8.65, 32.64], [-2.65, 5.77, 32.55], [-2.41, 8.22, 31.41], [-2.18, 3.28, 31.46], [-4.64, 4.5, 31.06], [-0.43, 6.35, 31.15], [-2.48, 5.66, 30.12], [-0.09, 8.76, 29.85], [-3.57, 8.8, 30.03], [-5.91, 5.65, 29.97], [-4.45, 7.02, 30.11], [1.81, 7.38, 30.12], [-2.42, 3.53, 28.97], [-2.31, 8.15, 28.78]], "largest_force_eV_per_A": 0.036}, "notes_on_the_results": {"warnings": ["KHgF₃'s bare levels, and so the dipole, are those of its partly filled plane, and may be far from a real surface's. So may the line-up, where the crystals hardly bond.", "In the slab of NdAlO₃, the elements' potentials have shifted from the bulk's by amounts that differ by 0.40 eV, and their mean places its edges.", "NdAlO₃'s bare levels, and so the dipole, are those of its partly filled plane, and may be far from a real surface's. So may the line-up, where the crystals hardly bond.", "The joined cell has rearranged, moving an atom of F in KHgF₃ by 3.6 Å, and another search could end elsewhere.", "The crystals have begun to react or mix, and the values include that. These atoms have lost at least half of their shortest bonds to their own crystal, and are bonded to the other: 3 F of KHgF₃ (from Hg to Al).", "Alone, the slab of KHgF₃ has rearranged, moving an atom of F by 1.3 Å. Its bare levels are that slab's, and the work is measured against it.", "In the joined cell, through much of the slab of KHgF₃, some distances between neighbours have changed by about 0.5 Å beyond any strain, so it may no longer have the structure that is named."]}, "run_times": ["structure search with the learned potential PET-MAD and D3 (245 atoms): 1,640 s on 16 vCPUs (AMD EPYC).", "r²SCAN+rVV10 potentials and edges of a bulk crystal in our DFT code, 2 runs (5 to 10 atoms): 4 to 5 s each on 16 vCPUs (AMD EPYC).", "HSE06 band edges of a bulk crystal in our DFT code (5 atoms): 11 s on 16 vCPUs (Intel Xeon).", "HSE06 band edges of a bulk crystal in our DFT code (10 atoms): 22 s on 16 vCPUs (AMD EPYC).", "r²SCAN+rVV10 relaxation of a slab in our DFT code, 3 runs (105 to 245 atoms): 95 to 1,122 s each on 16 vCPUs (AMD EPYC, Intel Xeon).", "r²SCAN+rVV10 single point of a slab in our DFT code, 3 runs (105 to 245 atoms): 71 to 419 s each on 16 vCPUs (AMD EPYC, Intel Xeon)."]}